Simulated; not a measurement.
{"material": "P-3m1 Co₂AlSi₂(11-20) on Fddd InOF(011)", "family": "metals on semiconductors and insulators", "design": {"substrate": "InOF", "film": "Co2AlSi2", "fit": 1}, "method": "One abrupt interface between two stoichiometric slabs in vacuum, at 0 K, with the film strained to the substrate. Indices are on the axes of each space group's standard setting. Each crystal was relaxed beforehand in r²SCAN+rVV10 in VASP. The learned potential PET-MAD ranked its faces and endings, and with D3 chose the arrangement, and but for magnetic metals and some other magnets set the film's thinning and inner displacements and each slab's far face, which DFT holds as they are. r²SCAN+rVV10 in our DFT code (PAW, 480 eV, dipole correction) relaxed up to 6 Å on each side of the interface, and the same atoms of each slab alone, for up to three pairs of endings. The values are those of the pair with the highest work of separation less the cost of its two cuts, which is the potential's less what the bare slabs gain in DFT. Band edges are those of the unstrained bulk crystals in HSE06, plus any spin–orbit shift from r²SCAN in VASP, lined up by the atoms' potentials in each slab's middle, and followed to the interface along any field there.", "check_against_measurements": {"summary": "The barriers were compared with published measurements on 249 pairs, whatever face was measured and with a pair's two barriers related by its measured gap, and were 0.45 eV off for electrons and 0.53 for holes (root mean square), with the largest misses on wide gaps. Their differences between two substrates under one metal beat predicting none, though for electrons only narrowly without the gaps of over 5 eV, but those between two metals on one substrate didn't: they were 0.44 eV off against 0.38, though 70% of those measured at 0.2 eV or more had the right sign. The works were compared with those of 62 pairs, mostly from liquid drops on ceramics or glass and then raised by 28% (the median by which the solid metals' calculated surface energies exceed their liquids' measured surface tensions), and were 0.76 J/m² too high on average, most of all on nitrides, SiC and diamond, and their differences were worse than predicting none (1.04 against 0.54 J/m²). The dipole is unchecked. Where two metals' barriers were calculated to differ by 0.65 eV or more, the measured difference was typically a third of that, so a ranking of metals is the calculation's, and may not hold in real contacts. The 25 electron barriers that were calculated at 0.6 eV or less, with 1.5 eV or more for holes, were 0.5 eV too low on average. About a fifth of the library was added after this comparison: most of its magnets, ordered alloys and semimetals, every crystal of over 24 atoms, and those with Pr, Nd or a noble gas. Eleven electron barriers with those metals, seven of them Cr's, were then 0.77 eV off, or 0.43 without Cr on BN, which was 2.2 eV too low. Three more were stopped unfinished.", "properties": {"electron barrier": {"bar": "missed, with an error in a change of substrate of 0.63 eV, against a bar of 0.40 and 1.31 for predicting no change", "least_change_taken_as_resolved": "0.65 eV"}, "hole barrier": {"bar": "missed, with an error in a change of substrate of 0.80 eV, against a bar of 0.40 and 1.71 for predicting no change", "least_change_taken_as_resolved": "0.8 eV"}}, "failed": {"a barrier's change between two metals on one substrate": "an error of 0.44 eV, against a bar of 0.40 and 0.38 for predicting no change", "work of separation": "an error in a change of 1.04 J/m², against a bar of 0.45 and 0.54 for predicting no change"}}, "known_limit": "Against measurements of liquid metals on crystals with a gap, this method's works of separation did worse than predicting no change. They are those of ideal, clean faces, and can be many times the measured ones, above all on diamond, SiC and nitrides. Our DFT code often warns that a k-mesh, which is shifted off Γ, lacks the crystal's symmetry. For 107 bulk crystals with that warning, the HSE06 gaps were within 0.1 eV of VASP's. Its effect on the slabs is untested.", "warnings": ["Nothing tests how far the two crystals would react in time, or whether this interface could be grown. Other faces, endings or oxygen contents can give very different values."], "caution": "Some of these results are doubtful; see the notes after them.", "substrate": {"formula": "InOF", "space_group": "Fddd", "lattice_lengths_A": [7.045, 8.39, 10.218], "face": "(011)", "cells_in_the_ending": 1, "outer_planes_before_relaxing": "F, O₂ at 0.9 Å, In₂ at 1.3 Å, F₂ at 1.6 Å (the cut goes through a plane of F₂, and leaves it partly filled, with F)", "on_the_relaxed_bare_face": "each element's outermost atom lies at a depth of 0.0 Å for F, 0.6 Å for O and 1.1 Å for In", "hse06_gap_eV": 3.14, "r2scan_rvv10_gap_without_spin_orbit_coupling_eV": 2.12, "spin_orbit_coupling_included": true, "bare_ionisation_energy_eV": 7.96, "bare_electron_affinity_eV": 4.81}, "film": {"formula": "Co2AlSi2", "space_group": "P-3m1", "lattice_lengths_A": [3.884, 3.884, 4.58], "face": "(11-20)", "cells_in_the_ending": 1, "outer_planes_before_relaxing": "Co₂AlSi₂, Co₂AlSi₂ at 1.9 Å", "on_the_relaxed_bare_face": "each element's outermost atom lies at a depth of 0.0 Å for Al, 0.2 Å for Co and 0.2 Å for Si", "note": "The lattice lengths are the unstrained crystal's, and the bare levels the strained film's.", "bare_work_function_eV": 5.02}, "fit": "3 cells of Co₂AlSi₂(11-20) on 2 of InOF(011), with [1-100] along [01-1], in 93.1 Å² and 234 atoms; the film is strained by +2.5% and −1.7% in the plane and −0.1% along its normal", "values": {"electron_barrier_eV": -0.24, "hole_barrier_eV": 3.38, "work_of_separation_J_per_m2": 1.58, "shortest_distance_across_A": 1.78, "interface_dipole_eV": 0.44}, "standard_errors": {"electron_barrier_eV": 0.24, "hole_barrier_eV": 0.24, "interface_dipole_eV": 0.24}, "definitions": {"electron_barrier_eV": "The substrate's conduction edge less the Fermi level.", "hole_barrier_eV": "The Fermi level less the substrate's valence edge.", "work_of_separation_J_per_m2": "The energy to part the interface into two relaxed slabs, with the film still strained.", "shortest_distance_across_A": "The shortest distance between an atom of the substrate and one of the film.", "interface_dipole_eV": "How far joining raises the film's levels against the substrate's, from where a common vacuum level puts them.", "standard_errors": "Rough allowances for tied endings, a field in a slab, charge in r²SCAN's bands or a semimetal's gap on the k-mesh. They aren't statistical, and leave out the method's own error."}, "search": ["the learned potential PET-MAD, with D3's dispersion, relaxed 32 placings, and has a work of separation of 1.76 J/m² for this one", "InOF ends, before relaxing and in one cell of its face, in F, O₂ at 0.9 Å, In₂ at 1.3 Å, F₂ at 1.6 Å (the cut goes through a plane of F₂, and leaves it partly filled, with F)", "Co₂AlSi₂ ends, before relaxing and in one cell of its face, in Co₂AlSi₂, Co₂AlSi₂ at 1.9 Å"], "other_endings": [], "bonding": "shortest distance across 1.78 Å (Si–O, the film's atom first); contacts within 1.17 times their covalent radii and 0.7 Å of both atoms' shortest: Si–O 1.1 per nm² at 1.78 Å, Al–F 2.1 per nm² at 1.78–1.82 Å, Al–O 3.2 per nm² at 1.84–1.88 Å, Co–O 2.1 per nm² at 2.13–2.14 Å, Co–F 1.1 per nm² at 2.14 Å, Co–In 2.1 per nm² at 2.47–2.61 Å, Si–In 2.1 per nm² at 2.89–2.90 Å", "structure": {"cell_A": [[6.611, 0.0, 0.0], [0.0, 14.09, 0.0], [0.0, 0.0, 44.8]], "symbols": "F O O In In F F In In O O F F O O In In F F In In O O F F O O In In F F In In O O F F O O In In F F In In O O F F O O In In F F In In O O F F O O In In F F In In O O F F O O In In F F In In O O F F O O In In F F In In O O F F O O In In F F In In O O F F O O In In F F In In O O F F O O In In F F In In O O F F O O In In F F In In O O F Co Co Al Si Si Co Co Al Si Si Co Co Al Si Si Co Co Al Si Si Co Co Al Si Si Co Co Al Si Si Co Co Al Si Si Co Co Al Si Si Co Co Al Si Si Co Co Al Si Si Co Co Al Si Si Co Co Al Si Si Co Co Al Si Si Co Co Al Si Si Co Co Al Si Si Co Co Al Si Si Co Co Al Si Si Co Co Al Si Si", "substrate_atoms": 144, "positions_from_the_learned_potential_A": [[4.37, 3.37, 7.24], [3.79, 6.98, 7.9], [0.45, 5.31, 7.94], [1.72, 13.96, 8.41], [4.93, 5.23, 8.32], [2.93, 4.7, 9.01], [6.5, 1.1, 8.17], [4.47, 1.78, 8.77], [1.11, 3.58, 8.99], [2.28, 1.84, 9.18], [5.63, 3.49, 9.44], [1.62, 6.46, 10.45], [5.24, 6.24, 10.19], [1.2, 3.53, 11.15], [4.4, 1.73, 11.04], [5.63, 3.46, 11.58], [2.31, 1.73, 11.51], [0.32, 1.06, 11.88], [3.77, 4.47, 11.87], [1.82, 5.26, 12.23], [5.09, 14.07, 12.16], [6.26, 5.28, 12.61], [2.96, 0.0, 12.61], [5.69, 2.64, 13.49], [2.38, 2.64, 13.49], [5.12, 7.04, 14.38], [1.81, 5.28, 14.38], [2.97, 7.04, 14.79], [6.28, 5.28, 14.79], [4.36, 4.4, 15.11], [1.05, 0.88, 15.11], [5.75, 1.76, 15.44], [2.44, 3.52, 15.44], [3.6, 1.76, 15.85], [0.3, 3.52, 15.85], [3.03, 6.16, 16.74], [6.33, 6.16, 16.74], [2.46, 3.52, 17.62], [5.76, 1.76, 17.62], [0.31, 3.52, 18.03], [3.62, 1.76, 18.03], [1.7, 0.88, 18.36], [5.0, 4.4, 18.36], [3.08, 5.28, 18.68], [6.39, 7.04, 18.68], [0.94, 5.28, 19.09], [4.24, 0.0, 19.09], [0.37, 2.64, 19.98], [3.67, 2.64, 19.98], [6.42, 7.04, 20.91], [3.11, 5.32, 20.91], [4.26, 7.07, 21.26], [0.95, 5.27, 21.22], [5.67, 4.43, 21.71], [2.35, 0.75, 21.81], [0.48, 1.74, 21.85], [3.76, 3.53, 21.86], [4.94, 1.77, 22.27], [1.61, 3.49, 22.22], [4.45, 6.34, 23.35], [1.12, 5.96, 23.28], [3.68, 3.56, 24.08], [0.52, 1.77, 24.06], [1.52, 3.65, 24.33], [4.99, 1.8, 24.38], [3.1, 1.0, 24.67], [6.13, 4.19, 24.74], [4.26, 5.26, 25.2], [1.12, 7.02, 25.13], [2.04, 5.21, 25.66], [5.59, 0.11, 25.66], [5.29, 2.47, 26.48], [4.37, 10.41, 7.24], [3.79, 14.03, 7.9], [0.45, 12.35, 7.94], [1.72, 6.91, 8.41], [4.93, 12.28, 8.32], [2.93, 11.74, 9.01], [6.5, 8.15, 8.17], [4.47, 8.83, 8.77], [1.11, 10.63, 8.99], [2.28, 8.89, 9.18], [5.63, 10.54, 9.44], [1.62, 13.5, 10.45], [5.24, 13.28, 10.19], [1.2, 10.58, 11.15], [4.4, 8.77, 11.04], [5.63, 10.51, 11.58], [2.31, 8.78, 11.51], [0.32, 8.11, 11.88], [3.77, 11.52, 11.87], [1.82, 12.3, 12.23], [5.09, 7.03, 12.16], [6.26, 12.33, 12.61], [2.96, 7.04, 12.61], [5.69, 9.69, 13.49], [2.38, 9.69, 13.49], [5.12, 14.09, 14.38], [1.81, 12.33, 14.38], [2.97, 14.09, 14.79], [6.28, 12.33, 14.79], [4.36, 11.45, 15.11], [1.05, 7.93, 15.11], [5.75, 8.81, 15.44], [2.44, 10.57, 15.44], [3.6, 8.81, 15.85], [0.3, 10.57, 15.85], [3.03, 13.21, 16.74], [6.33, 13.21, 16.74], [2.46, 10.57, 17.62], [5.76, 8.81, 17.62], [0.31, 10.57, 18.03], [3.62, 8.81, 18.03], [1.7, 7.93, 18.36], [5.0, 11.45, 18.36], [3.08, 12.33, 18.68], [6.39, 14.09, 18.68], [0.94, 12.33, 19.09], [4.24, 7.04, 19.09], [0.37, 9.69, 19.98], [3.67, 9.69, 19.98], [6.44, 14.03, 20.96], [3.06, 12.32, 20.91], [4.27, 14.02, 21.31], [0.91, 12.25, 21.2], [5.56, 11.5, 21.52], [2.39, 7.97, 21.81], [0.43, 8.81, 21.88], [3.68, 10.57, 21.95], [4.91, 8.86, 22.33], [1.51, 10.59, 22.34], [4.43, 13.21, 23.35], [1.71, 12.75, 24.2], [3.53, 10.47, 24.22], [0.46, 8.71, 24.1], [1.44, 10.61, 24.51], [4.89, 8.74, 24.44], [3.12, 7.78, 25.02], [6.03, 11.23, 24.31], [4.4, 12.31, 25.3], [1.26, 0.31, 25.42], [0.74, 11.46, 26.58], [5.65, 6.83, 25.74], [5.74, 9.44, 26.28], [0.39, 2.18, 37.35], [4.84, 5.41, 37.35], [2.61, 6.14, 37.56], [0.36, 4.49, 37.33], [4.86, 3.1, 37.33], [3.69, 2.22, 35.45], [1.53, 5.37, 35.46], [5.92, 6.14, 35.44], [3.72, 4.52, 35.51], [1.5, 3.07, 35.51], [0.4, 2.22, 33.53], [4.82, 5.37, 33.53], [2.61, 6.14, 33.53], [0.43, 4.51, 33.55], [4.79, 3.09, 33.55], [3.71, 2.22, 31.62], [1.51, 5.36, 31.6], [5.92, 6.15, 31.6], [3.73, 4.51, 31.6], [1.47, 3.08, 31.58], [0.36, 2.21, 29.63], [4.86, 5.38, 29.65], [2.58, 6.09, 29.69], [0.4, 4.51, 29.6], [4.81, 3.08, 29.68], [3.67, 2.25, 27.83], [1.5, 5.39, 27.64], [5.91, 6.32, 27.48], [3.7, 4.54, 27.89], [1.57, 3.06, 27.87], [0.39, 11.57, 37.35], [4.84, 0.71, 37.35], [2.61, 1.45, 37.56], [0.36, 13.88, 37.33], [4.86, 12.49, 37.33], [3.69, 11.62, 35.45], [1.53, 0.67, 35.46], [5.92, 1.44, 35.44], [3.72, 13.91, 35.51], [1.5, 12.46, 35.51], [0.4, 11.61, 33.53], [4.82, 0.67, 33.53], [2.61, 1.44, 33.53], [0.43, 13.9, 33.55], [4.79, 12.48, 33.55], [3.71, 11.62, 31.61], [1.51, 0.67, 31.62], [5.91, 1.44, 31.59], [3.73, 13.91, 31.59], [1.49, 12.48, 31.59], [0.37, 11.61, 29.66], [4.86, 0.68, 29.59], [2.61, 1.5, 29.72], [0.41, 13.9, 29.68], [4.82, 12.47, 29.65], [3.73, 11.67, 27.74], [1.49, 0.69, 27.83], [5.84, 0.94, 27.28], [3.55, 13.89, 27.96], [1.53, 12.47, 27.82], [0.39, 6.88, 37.35], [4.84, 10.1, 37.35], [2.61, 10.84, 37.56], [0.36, 9.18, 37.33], [4.86, 7.8, 37.33], [3.69, 6.92, 35.45], [1.53, 10.06, 35.46], [5.92, 10.84, 35.44], [3.72, 9.22, 35.51], [1.5, 7.76, 35.51], [0.4, 6.92, 33.53], [4.82, 10.07, 33.53], [2.61, 10.84, 33.53], [0.43, 9.2, 33.55], [4.79, 7.78, 33.55], [3.71, 6.92, 31.59], [1.51, 10.06, 31.6], [5.92, 10.84, 31.61], [3.73, 9.21, 31.59], [1.49, 7.77, 31.59], [0.37, 6.89, 29.61], [4.86, 10.1, 29.63], [2.62, 10.9, 29.69], [0.42, 9.22, 29.65], [4.81, 7.78, 29.67], [3.66, 6.92, 27.89], [1.58, 10.04, 27.84], [5.86, 10.77, 27.43], [3.6, 9.2, 27.96], [1.57, 7.81, 27.89]], "relaxed_positions_A": [[4.37, 3.37, 7.24], [3.79, 6.98, 7.9], [0.45, 5.31, 7.94], [1.72, 13.96, 8.41], [4.93, 5.23, 8.32], [2.93, 4.7, 9.01], [6.5, 1.1, 8.17], [4.47, 1.78, 8.77], [1.11, 3.58, 8.99], [2.28, 1.84, 9.18], [5.63, 3.49, 9.44], [1.62, 6.46, 10.45], [5.24, 6.24, 10.19], [1.2, 3.53, 11.15], [4.4, 1.73, 11.04], [5.63, 3.46, 11.58], [2.31, 1.73, 11.51], [0.32, 1.06, 11.88], [3.77, 4.47, 11.87], [1.82, 5.26, 12.23], [5.09, 14.07, 12.16], [6.26, 5.28, 12.61], [2.96, 0.0, 12.61], [5.69, 2.64, 13.49], [2.38, 2.64, 13.49], [5.12, 7.04, 14.38], [1.81, 5.28, 14.38], [2.97, 7.04, 14.79], [6.28, 5.28, 14.79], [4.36, 4.4, 15.11], [1.05, 0.88, 15.11], [5.75, 1.76, 15.44], [2.44, 3.52, 15.44], [3.6, 1.76, 15.85], [0.3, 3.52, 15.85], [3.03, 6.16, 16.74], [6.33, 6.16, 16.74], [2.46, 3.52, 17.62], [5.76, 1.76, 17.62], [0.31, 3.52, 18.03], [3.62, 1.76, 18.03], [1.7, 0.88, 18.36], [5.0, 4.4, 18.36], [3.08, 5.28, 18.68], [6.39, 7.04, 18.68], [0.94, 5.28, 19.09], [4.24, 0.0, 19.09], [0.37, 2.64, 19.98], [3.67, 2.64, 19.98], [6.42, 7.06, 20.88], [3.11, 5.31, 20.87], [4.27, 7.06, 21.28], [0.96, 5.29, 21.24], [5.65, 4.43, 21.59], [2.34, 0.76, 21.72], [0.47, 1.75, 21.87], [3.75, 3.53, 21.89], [4.93, 1.77, 22.26], [1.6, 3.51, 22.23], [4.42, 6.22, 23.27], [1.09, 6.01, 23.25], [3.66, 3.51, 24.08], [0.52, 1.76, 24.05], [1.51, 3.63, 24.36], [4.98, 1.8, 24.39], [3.13, 0.86, 24.57], [6.1, 4.18, 24.64], [4.25, 5.27, 25.19], [1.13, 7.04, 25.15], [2.05, 5.21, 25.62], [5.59, 0.13, 25.67], [5.32, 2.49, 26.48], [4.37, 10.41, 7.24], [3.79, 14.03, 7.9], [0.45, 12.35, 7.94], [1.72, 6.91, 8.41], [4.93, 12.28, 8.32], [2.93, 11.74, 9.01], [6.5, 8.15, 8.17], [4.47, 8.83, 8.77], [1.11, 10.63, 8.99], [2.28, 8.89, 9.18], [5.63, 10.54, 9.44], [1.62, 13.5, 10.45], [5.24, 13.28, 10.19], [1.2, 10.58, 11.15], [4.4, 8.77, 11.04], [5.63, 10.51, 11.58], [2.31, 8.78, 11.51], [0.32, 8.11, 11.88], [3.77, 11.52, 11.87], [1.82, 12.3, 12.23], [5.09, 7.03, 12.16], [6.26, 12.33, 12.61], [2.96, 7.04, 12.61], [5.69, 9.69, 13.49], [2.38, 9.69, 13.49], [5.12, 14.09, 14.38], [1.81, 12.33, 14.38], [2.97, 14.09, 14.79], [6.28, 12.33, 14.79], [4.36, 11.45, 15.11], [1.05, 7.93, 15.11], [5.75, 8.81, 15.44], [2.44, 10.57, 15.44], [3.6, 8.81, 15.85], [0.3, 10.57, 15.85], [3.03, 13.21, 16.74], [6.33, 13.21, 16.74], [2.46, 10.57, 17.62], [5.76, 8.81, 17.62], [0.31, 10.57, 18.03], [3.62, 8.81, 18.03], [1.7, 7.93, 18.36], [5.0, 11.45, 18.36], [3.08, 12.33, 18.68], [6.39, 14.09, 18.68], [0.94, 12.33, 19.09], [4.24, 7.04, 19.09], [0.37, 9.69, 19.98], [3.67, 9.69, 19.98], [6.44, 14.04, 20.93], [3.07, 12.32, 20.89], [4.28, 14.02, 21.32], [0.93, 12.27, 21.23], [5.57, 11.48, 21.46], [2.37, 7.94, 21.71], [0.43, 8.81, 21.9], [3.69, 10.57, 21.97], [4.91, 8.84, 22.35], [1.52, 10.59, 22.32], [4.47, 13.14, 23.29], [1.51, 12.8, 23.99], [3.52, 10.48, 24.2], [0.49, 8.73, 24.1], [1.44, 10.65, 24.52], [4.92, 8.79, 24.48], [3.16, 7.73, 24.95], [6.0, 11.17, 24.27], [4.43, 12.32, 25.32], [1.26, 0.28, 25.39], [0.75, 11.52, 26.54], [5.67, 6.84, 25.72], [5.76, 9.47, 26.32], [0.37, 2.19, 37.36], [4.83, 5.42, 37.36], [2.6, 6.16, 37.57], [0.35, 4.5, 37.34], [4.85, 3.11, 37.34], [3.68, 2.24, 35.47], [1.52, 5.38, 35.47], [5.9, 6.15, 35.46], [3.71, 4.53, 35.53], [1.49, 3.08, 35.53], [0.39, 2.24, 33.54], [4.81, 5.39, 33.54], [2.6, 6.16, 33.54], [0.41, 4.52, 33.56], [4.78, 3.1, 33.56], [3.7, 2.23, 31.62], [1.5, 5.37, 31.61], [5.91, 6.16, 31.62], [3.72, 4.52, 31.61], [1.46, 3.09, 31.59], [0.33, 2.21, 29.61], [4.85, 5.41, 29.68], [2.57, 6.12, 29.7], [0.39, 4.52, 29.6], [4.8, 3.1, 29.71], [3.68, 2.3, 27.84], [1.5, 5.39, 27.69], [5.89, 6.35, 27.48], [3.67, 4.56, 27.94], [1.55, 3.06, 27.87], [0.37, 11.59, 37.36], [4.83, 0.72, 37.36], [2.6, 1.46, 37.57], [0.35, 13.89, 37.34], [4.85, 12.51, 37.34], [3.68, 11.63, 35.47], [1.52, 0.68, 35.47], [5.9, 1.46, 35.46], [3.71, 13.93, 35.53], [1.49, 12.48, 35.53], [0.39, 11.63, 33.54], [4.81, 0.69, 33.54], [2.6, 1.46, 33.54], [0.41, 13.91, 33.56], [4.78, 12.49, 33.56], [3.71, 11.63, 31.61], [1.49, 0.68, 31.62], [5.9, 1.46, 31.6], [3.72, 13.92, 31.6], [1.49, 12.49, 31.6], [0.38, 11.61, 29.63], [4.84, 0.69, 29.59], [2.6, 1.53, 29.72], [0.41, 13.91, 29.66], [4.82, 12.48, 29.67], [3.73, 11.68, 27.75], [1.51, 0.69, 27.81], [5.86, 0.96, 27.3], [3.55, 13.9, 27.97], [1.54, 12.48, 27.81], [0.37, 6.89, 37.36], [4.83, 10.12, 37.36], [2.6, 10.86, 37.57], [0.35, 9.2, 37.34], [4.85, 7.81, 37.34], [3.68, 6.93, 35.47], [1.52, 10.08, 35.47], [5.9, 10.85, 35.46], [3.71, 9.23, 35.53], [1.49, 7.78, 35.53], [0.39, 6.93, 33.54], [4.81, 10.08, 33.54], [2.6, 10.85, 33.54], [0.41, 9.22, 33.56], [4.78, 7.8, 33.56], [3.7, 6.94, 31.61], [1.5, 10.08, 31.61], [5.91, 10.84, 31.61], [3.72, 9.22, 31.6], [1.49, 7.79, 31.6], [0.35, 6.9, 29.62], [4.86, 10.11, 29.64], [2.62, 10.9, 29.7], [0.41, 9.23, 29.66], [4.8, 7.79, 29.67], [3.63, 6.92, 27.87], [1.62, 10.05, 27.82], [5.9, 10.81, 27.49], [3.63, 9.2, 27.96], [1.55, 7.81, 27.92]], "largest_force_eV_per_A": 0.049}, "notes_on_the_results": {"warnings": ["InOF's bare levels, and so the dipole, are those of its partly filled plane, and may be far from a real surface's. So may the line-up, where the crystals hardly bond.", "The Fermi level has reached r²SCAN's own conduction band, whose carriers hold it back, so the barriers are less sure. The edges are read just behind the relaxed atoms.", "A negative barrier's size isn't reliable, since the edges were corrected after the charge had settled, and the k-mesh misses the band's extremum. It means that there is little or no barrier, and that the other is about the gap.", "The joined cell has rearranged, moving an atom of O in InOF by 1.9 Å, and another search could end elsewhere.", "The crystals have begun to react or mix, and the values include that. These atoms have lost at least half of their shortest bonds to their own crystal, and are bonded to the other: 1 O of InOF (from In to Si)."]}, "run_times": ["structure search with the learned potential PET-MAD and D3 (234 atoms): 1,050 s on 16 vCPUs (AMD EPYC).", "r²SCAN+rVV10 potentials and edges of a bulk crystal in our DFT code (12 atoms): 18 s on 16 vCPUs (AMD EPYC).", "HSE06 band edges of a bulk crystal in our DFT code (12 atoms): 10 s on 16 vCPUs (AMD EPYC).", "r²SCAN+rVV10 relaxation of a slab in our DFT code, 3 runs (90 to 234 atoms): 105 to 982 s each on 16 vCPUs (AMD EPYC, Intel Xeon).", "r²SCAN+rVV10 single point of a slab in our DFT code (234 atoms): 203 s on 60 vCPUs (Intel Xeon).", "r²SCAN+rVV10 single point of a slab in our DFT code, 2 runs (90 to 144 atoms): 79 to 152 s each on 16 vCPUs (AMD EPYC, Intel Xeon)."]}